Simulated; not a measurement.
{"material": "P-3m1 Ge₂Sb₂Te₅(0001) on F-43m InP(111)B", "family": "junctions of semiconductors and insulators", "design": {"substrate": "InP", "film": "Ge2Sb2Te5", "fit": 1}, "method": "One abrupt interface between two stoichiometric slabs in vacuum, at 0 K, with the film strained to the substrate. Indices are on the axes of each space group's standard setting. Each crystal was relaxed beforehand in r²SCAN+rVV10 in VASP. The learned potential PET-MAD ranked its faces and endings, and with D3 chose the arrangement, and but for magnetic metals and some other magnets set the film's thinning and inner displacements and each slab's far face, which DFT holds as they are. r²SCAN+rVV10 in our DFT code (PAW, 480 eV, dipole correction) relaxed up to 6 Å on each side of the interface, and the same atoms of each slab alone, for up to three pairs of endings. The values are those of the pair with the highest work of separation less the cost of its two cuts, which is the potential's less what the bare slabs gain in DFT. Band edges are those of the unstrained bulk crystals in HSE06, plus any spin–orbit shift from r²SCAN in VASP, lined up by the atoms' potentials in each slab's middle, and followed to the interface along any field there.", "check_against_measurements": {"summary": "The valence offsets were compared with published measurements on 103 pairs, whatever face was measured, and the conduction offsets on 40, many of them derived from measured gaps. They were 0.91 and 0.93 eV off (root mean square). Half of the valence offsets were within 0.38 eV, but 19 missed by over 1 eV, and the worst by 3.9 eV. Sorted afterwards, those with a face that is said to be made neutral by a partly filled plane, or with a warning of a field, did no better than predicting no change, and those with a gap of over 6 eV were about 1.2 eV off. The work and the dipole are unchecked. About a fifth of the library was added after this comparison: most of its magnets, ordered alloys and semimetals, every crystal of over 24 atoms, and those with Pr, Nd or a noble gas.", "properties": {"valence offset": {"bar": "missed, with a mean error in a change of 0.92 eV, against a bar of 0.35 and 1.76 for predicting no change", "least_change_taken_as_resolved": "0.95 eV"}, "conduction offset": {"bar": "missed, with a mean error in a change of 0.70 eV, against a bar of 0.35 and 1.42 for predicting no change", "least_change_taken_as_resolved": "0.95 eV"}}}, "known_limit": "Our DFT code often warns that a k-mesh, which is shifted off Γ, lacks the crystal's symmetry. For 107 bulk crystals with that warning, the HSE06 gaps were within 0.1 eV of VASP's. Its effect on the slabs is untested.", "warnings": ["Spin–orbit coupling may close or invert Ge₂Sb₂Te₅'s gap, which these edges don't allow for, so they may be out by a few tenths of an eV.", "Ge₂Sb₂Te₅ is a small ordered cell, which stands for a crystal whose mixed atoms are usually disordered. Its gap and band edges may differ from a random one's by a few tenths of an eV.", "Nothing tests how far the two crystals would react in time, or whether this interface could be grown. Other faces, endings or oxygen contents can give very different values."], "caution": "Some of these results are doubtful; see the notes after them.", "substrate": {"formula": "InP", "space_group": "F-43m", "lattice_lengths_A": [5.886, 5.886, 5.886], "face": "(111)B", "cells_in_the_ending": 4, "outer_planes_before_relaxing": "In, P₄ at 2.5 Å", "on_the_relaxed_bare_face": "each element's outermost atom lies at a depth of 0.0 Å for In and 1.0 Å for P", "hse06_gap_eV": 1.38, "r2scan_rvv10_gap_without_spin_orbit_coupling_eV": 1.06, "spin_orbit_coupling_included": true, "bare_ionisation_energy_eV": 5.09, "bare_electron_affinity_eV": 3.71}, "film": {"formula": "Ge2Sb2Te5", "space_group": "P-3m1", "lattice_lengths_A": [4.243, 4.243, 17.33], "face": "(0001)", "cells_in_the_ending": 1, "outer_planes_before_relaxing": "Te, Sb at 1.7 Å", "on_the_relaxed_bare_face": "each element's outermost atom lies at a depth of 0.0 Å for Te, 1.7 Å for Sb and 5.5 Å for Ge", "note": "The lattice lengths are the unstrained crystal's, and the bare levels the strained film's.", "hse06_gap_eV": 0.33, "r2scan_rvv10_gap_without_spin_orbit_coupling_eV": 0.37, "spin_orbit_coupling_included": true, "bare_ionisation_energy_eV": 4.58, "bare_electron_affinity_eV": 4.25}, "fit": "4 cells of Ge₂Sb₂Te₅(0001) on 4 of InP(111)B, with [2-1-10] along [10-1], in 60.0 Å² and 128 atoms; the film is strained by −1.9% and −1.9% in the plane and +2.0% along its normal", "values": {"valence_offset_eV": 0.07, "conduction_offset_eV": -0.98, "work_of_separation_J_per_m2": 0.44, "shortest_distance_across_A": 3.15, "interface_dipole_eV": -0.44, "alignment": "between types I and II, as the two valence edges are nearly level"}, "standard_errors": {}, "definitions": {"valence_offset_eV": "The film's valence edge less the substrate's.", "conduction_offset_eV": "The film's conduction edge less the substrate's.", "work_of_separation_J_per_m2": "The energy to part the interface into two relaxed slabs, with the film still strained.", "shortest_distance_across_A": "The shortest distance between an atom of the substrate and one of the film.", "interface_dipole_eV": "How far joining raises the film's levels against the substrate's, from where a common vacuum level puts them."}, "search": ["the learned potential PET-MAD, with D3's dispersion, relaxed 32 placings of 2 pairs of endings, and has a work of separation of 0.47 J/m² for this one", "InP(111)B is made neutral by a partly filled outer plane, and ends, before relaxing and in 4 cells of its face, in In, P₄ at 2.5 Å", "Ge₂Sb₂Te₅ ends, before relaxing and in one cell of its face, in Te, Sb at 1.7 Å"], "other_endings": ["in the same DFT with InP ending in P₃, In₄ at 0.8 Å, which ranks 0.20 J/m² behind: valence offset +0.82 eV, conduction offset −0.23 eV, dipole −0.96 eV and work of separation 0.37 J/m², with a bare ionisation energy of 6.36 eV for InP and Te–P nearest across (its joined cell's furthest atom, of In, moved 0.39 Å; less sure, for next to no gap in the joined cell and states deep in a bare slab's gap)"], "bonding": "shortest distance across 3.15 Å (Te–In, the film's atom first); contacts within 1.17 times their covalent radii and 0.7 Å of both atoms' shortest: Te–In 5.0 per nm² at 3.15–3.23 Å", "structure": {"cell_A": [[8.324, 0.0, 0.0], [-4.162, 7.209, 0.0], [0.0, 0.0, 71.68]], "symbols": "In In In P P P P In In In In P P P P In In In In P P P P In In In In P P P P In In In In P P P P In In In In P P P P In In In In P P P P In Te Sb Te Ge Te Ge Te Sb Te Te Sb Te Ge Te Ge Te Sb Te Te Sb Te Ge Te Ge Te Sb Te Te Sb Te Ge Te Ge Te Sb Te Te Sb Te Ge Te Ge Te Sb Te Te Sb Te Ge Te Ge Te Sb Te Te Sb Te Ge Te Ge Te Sb Te Te Sb Te Ge Te Ge Te Sb Te", "substrate_atoms": 56, "positions_from_the_learned_potential_A": [[2.25, 5.92, 7.75], [4.17, 2.57, 7.75], [-2.22, 5.92, 7.75], [-1.82, 3.46, 7.87], [0.01, 0.29, 7.87], [1.84, 3.46, 7.87], [0.01, 7.2, 7.94], [0.01, 0.02, 10.46], [-2.06, 3.59, 10.46], [0.01, 7.21, 10.55], [2.07, 3.6, 10.46], [0.01, 4.8, 11.35], [2.08, 1.21, 11.35], [4.17, 4.81, 11.33], [6.26, 1.2, 11.35], [2.08, 1.2, 13.89], [-0.0, 4.81, 13.89], [6.24, 1.2, 13.89], [4.16, 4.81, 13.89], [2.08, 6.01, 14.74], [4.16, 2.4, 14.74], [-2.08, 6.01, 14.74], [0.0, 2.4, 14.74], [4.16, 2.4, 17.28], [2.08, 6.01, 17.28], [-0.0, 2.4, 17.28], [-2.08, 6.01, 17.28], [0.0, 0.0, 18.13], [-2.08, 3.6, 18.13], [4.16, 0.0, 18.13], [2.08, 3.6, 18.13], [-2.08, 3.6, 20.68], [-0.0, 0.0, 20.68], [2.08, 3.6, 20.68], [4.16, 0.0, 20.68], [2.08, 1.2, 21.53], [-0.0, 4.81, 21.53], [6.24, 1.2, 21.53], [4.16, 4.81, 21.53], [0.0, 4.81, 24.08], [2.08, 1.2, 24.08], [4.16, 4.81, 24.08], [6.24, 1.2, 24.08], [4.16, 2.4, 24.86], [2.08, 6.01, 24.86], [-0.0, 2.4, 25.07], [-2.08, 6.01, 24.86], [1.96, 6.07, 27.4], [4.15, 2.27, 27.4], [-1.98, 6.07, 27.39], [-0.01, 2.39, 27.78], [6.11, 3.67, 28.33], [4.16, 7.06, 28.34], [2.2, 3.67, 28.33], [-0.01, 7.2, 28.5], [4.17, 4.8, 29.81], [6.26, 1.18, 63.93], [-2.06, 3.58, 62.18], [0.01, 2.38, 60.13], [6.25, 1.18, 58.44], [6.25, 3.58, 56.69], [0.01, 2.38, 54.94], [6.25, 1.18, 53.25], [6.25, 3.58, 51.18], [0.01, 2.38, 49.44], [6.25, 1.18, 46.26], [6.25, 3.58, 44.52], [0.01, 2.38, 42.45], [6.25, 1.18, 40.76], [6.25, 3.58, 39.01], [0.01, 2.38, 37.26], [6.25, 1.18, 35.57], [-2.07, 3.58, 33.47], [0.02, 2.38, 31.73], [2.09, 1.18, 63.93], [2.1, 3.58, 62.18], [4.17, 2.38, 60.13], [2.09, 1.18, 58.44], [2.09, 3.58, 56.69], [4.17, 2.38, 54.94], [2.09, 1.18, 53.25], [2.09, 3.58, 51.18], [4.17, 2.38, 49.44], [2.09, 1.18, 46.26], [2.09, 3.58, 44.52], [4.17, 2.38, 42.45], [2.09, 1.18, 40.76], [2.09, 3.58, 39.01], [4.17, 2.38, 37.26], [2.09, 1.18, 35.57], [2.1, 3.58, 33.47], [4.18, 2.35, 31.77], [4.18, 4.79, 63.93], [-4.15, 7.19, 62.18], [-2.07, 5.99, 60.13], [4.17, 4.78, 58.44], [4.17, 7.19, 56.69], [-2.07, 5.98, 54.94], [4.17, 4.78, 53.25], [4.17, 7.19, 51.18], [-2.07, 5.99, 49.44], [4.17, 4.78, 46.26], [4.17, 7.19, 44.52], [-2.07, 5.99, 42.45], [4.17, 4.78, 40.76], [4.17, 7.19, 39.01], [-2.07, 5.98, 37.26], [4.17, 4.79, 35.58], [-4.15, 7.19, 33.47], [-2.04, 6.01, 31.77], [0.01, 4.79, 63.93], [0.02, 7.19, 62.18], [2.09, 5.99, 60.13], [0.01, 4.78, 58.44], [0.01, 7.19, 56.69], [2.09, 5.98, 54.94], [0.01, 4.78, 53.25], [0.01, 7.19, 51.18], [2.09, 5.99, 49.44], [0.01, 4.78, 46.26], [0.01, 7.19, 44.52], [2.09, 5.99, 42.45], [0.01, 4.78, 40.76], [0.01, 7.19, 39.01], [2.09, 5.98, 37.26], [0.01, 4.79, 35.57], [0.01, 7.19, 33.66], [2.06, 6.0, 31.77]], "relaxed_positions_A": [[2.25, 5.92, 7.75], [4.17, 2.57, 7.75], [-2.22, 5.92, 7.75], [-1.82, 3.46, 7.87], [0.01, 0.29, 7.87], [1.84, 3.46, 7.87], [0.01, 7.2, 7.94], [0.01, 0.02, 10.46], [-2.06, 3.59, 10.46], [0.01, 7.21, 10.55], [2.07, 3.6, 10.46], [0.01, 4.8, 11.35], [2.08, 1.21, 11.35], [4.17, 4.81, 11.33], [6.26, 1.2, 11.35], [2.08, 1.2, 13.89], [0.0, 4.81, 13.89], [6.24, 1.2, 13.89], [4.16, 4.81, 13.89], [2.08, 6.01, 14.74], [4.16, 2.4, 14.74], [-2.08, 6.01, 14.74], [0.0, 2.4, 14.74], [4.16, 2.4, 17.28], [2.08, 6.01, 17.28], [0.0, 2.4, 17.28], [-2.08, 6.01, 17.28], [0.0, 0.0, 18.13], [-2.08, 3.6, 18.13], [4.16, 0.0, 18.13], [2.08, 3.6, 18.13], [-2.08, 3.6, 20.68], [0.0, 0.0, 20.68], [2.08, 3.6, 20.68], [4.16, 0.0, 20.68], [2.08, 1.2, 21.53], [0.0, 4.81, 21.53], [6.24, 1.2, 21.53], [4.16, 4.81, 21.53], [0.0, 4.81, 24.08], [2.08, 1.2, 24.08], [4.16, 4.81, 24.08], [6.24, 1.2, 24.08], [4.16, 2.4, 24.87], [2.08, 6.01, 24.87], [-0.0, 2.4, 25.1], [-2.08, 6.01, 24.87], [1.94, 6.09, 27.39], [4.15, 2.24, 27.4], [-1.95, 6.09, 27.4], [-0.02, 2.41, 27.78], [6.1, 3.68, 28.34], [4.16, 7.07, 28.33], [2.19, 3.67, 28.33], [-0.0, 7.21, 28.57], [4.14, 4.82, 29.71], [6.26, 1.19, 63.94], [-2.07, 3.59, 62.19], [0.01, 2.39, 60.14], [6.25, 1.18, 58.45], [6.25, 3.59, 56.7], [0.01, 2.38, 54.95], [6.25, 1.18, 53.26], [6.25, 3.59, 51.19], [0.01, 2.39, 49.45], [6.25, 1.18, 46.27], [6.25, 3.59, 44.53], [0.01, 2.39, 42.46], [6.25, 1.18, 40.77], [6.25, 3.59, 39.02], [0.01, 2.38, 37.27], [6.28, 1.18, 35.57], [-2.09, 3.6, 33.46], [0.04, 2.37, 31.72], [2.09, 1.19, 63.94], [2.1, 3.59, 62.19], [4.17, 2.39, 60.14], [2.09, 1.18, 58.45], [2.09, 3.59, 56.7], [4.17, 2.38, 54.95], [2.09, 1.18, 53.26], [2.09, 3.59, 51.19], [4.17, 2.39, 49.45], [2.09, 1.18, 46.27], [2.09, 3.59, 44.53], [4.17, 2.39, 42.46], [2.09, 1.18, 40.77], [2.09, 3.59, 39.02], [4.17, 2.38, 37.27], [2.1, 1.18, 35.57], [2.08, 3.6, 33.45], [4.2, 2.32, 31.76], [4.17, 4.79, 63.94], [-4.15, 7.19, 62.19], [-2.07, 5.99, 60.14], [4.17, 4.79, 58.45], [4.17, 7.19, 56.7], [-2.07, 5.99, 54.95], [4.17, 4.79, 53.26], [4.17, 7.19, 51.19], [-2.07, 5.99, 49.45], [4.17, 4.79, 46.27], [4.17, 7.19, 44.53], [-2.07, 5.99, 42.46], [4.17, 4.79, 40.77], [4.17, 7.19, 39.02], [-2.07, 5.99, 37.27], [4.19, 4.78, 35.57], [-4.16, 7.19, 33.45], [-2.01, 6.0, 31.76], [0.01, 4.79, 63.94], [0.02, 7.19, 62.19], [2.09, 5.99, 60.14], [0.01, 4.79, 58.45], [0.01, 7.19, 56.7], [2.09, 5.99, 54.95], [0.01, 4.79, 53.26], [0.01, 7.19, 51.19], [2.09, 5.99, 49.45], [0.01, 4.79, 46.27], [0.01, 7.19, 44.53], [2.09, 5.99, 42.46], [0.01, 4.79, 40.77], [0.01, 7.19, 39.02], [2.09, 5.99, 37.27], [0.03, 4.77, 35.57], [-0.02, 7.21, 33.68], [2.07, 6.0, 31.76]], "largest_force_eV_per_A": 0.013}, "notes_on_the_results": {"warnings": ["Alone, the slab of InP has states deep in its gap, as a face that isn't fully reconstructed does. Its bare levels, the dipole and the work may therefore be far from a real surface's, and so may the line-up where the crystals hardly bond.", "The joined cell has rearranged, moving an atom of In in InP by 2.7 Å, and another search could end elsewhere.", "Alone, the slab of InP has rearranged, moving an atom of In by 2.7 Å, much as in the joined cell. Its bare levels are that slab's, and the work is measured against it."]}, "run_times": ["structure search with the learned potential PET-MAD and D3 (128 atoms): 289 s on 16 vCPUs (AMD EPYC).", "r²SCAN+rVV10 potentials and edges of a bulk crystal in our DFT code, 2 runs (2 to 9 atoms): 9 to 13 s each on 16 vCPUs (AMD EPYC, Intel Xeon).", "HSE06 band edges of a bulk crystal in our DFT code, 2 runs (2 to 9 atoms): 17 to 19 s each on 16 vCPUs (AMD EPYC, Intel Xeon).", "r²SCAN+rVV10 relaxation of a slab in our DFT code, 5 runs (56 to 128 atoms): 42 to 333 s each on 16 vCPUs (AMD EPYC, Intel Xeon).", "r²SCAN+rVV10 single point of a slab in our DFT code, 5 runs (56 to 128 atoms): 55 to 484 s each on 16 vCPUs (AMD EPYC, Intel Xeon)."]}